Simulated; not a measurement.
{"series": "A film of polar (Pca2₁) Hf₀.₅Zr₀.₅O₂ (001), 8 cation planes thick, at the polar bulk's lattice, between Pd(110) electrodes, polarised upwards, with one O moved from the film's outermost layer into the electrode", "what_changes": "the defect's depth, from the bottom", "about": "These values are gathered from the members' own records, and the series may have further members that aren't given here. A pair of members is compared in the methods that have both. The methods disagree on it if two put it in opposite orders, each by more than any stated margin, and it's otherwise too close to tell if one is within that margin. Signs are counted likewise. A percentage is null where the mean size is within the margin. Agreement between methods doesn't show that they're right.", "quantities": [{"quantity": "the energy to make the defect, in eV", "methods_and_checks": ["Each is a shorted, periodic stack at 0 K, relaxed in r²SCAN+rVV10 in VASP from one domain, with interfaces that the learned potential PET-MAD proposed. The other methods are single points on that structure. The electrodes are strained onto the film, by amounts and in cells that can differ between members. An alloy is one ordered arrangement. A stack with an electrode of pure Fe, Co or Ni has collinear spin, and any other has no spin, even if it's magnetic. A defect can trade electrons with the electrodes, and a charged one is then a sheet of charge, which can cost more than a dilute one would. Against measurements of which electrode takes more oxygen from Hf₀.₅Zr₀.₅O₂, three of four pairs are in the right order, which just misses our mark. TiN rightly comes before RuO₂, Mo and Pt, but W wrongly comes after Pt, by 0.3 eV (9%). Faces of nearly the same energy can have very different barriers, and the search can miss a lower one. Between HfO₂, Hf₀.₅Zr₀.₅O₂ and ZrO₂ on one electrode, beyond the usual shift between those films, 30% of the barriers differed by over 0.25 eV (14% of their mean), and the worst by 2.5 eV, which can reverse the change on switching. So such a difference may come from the face that was found, and not from the film or electrode."], "members": [{"member": "at the bottom face", "note": "There is one in 79 Å², and the emptied site is -1.3 Å above the bottom cation plane and the atom is -3.9 Å above the bottom cation plane. It has doubts on a distorted electrode and large moves of the atoms near its defect.", "r²SCAN+rVV10": 2.47, "PBEsol": 2.51, "LDA": 2.62, "RPBE": 2.15}, {"member": "at the top face", "note": "There is one in 79 Å², and the emptied site is 18.2 Å above the bottom cation plane and the atom is 20.6 Å above the bottom cation plane. It has doubts on a distorted electrode and large moves of the atoms near its defect.", "r²SCAN+rVV10": 3.51, "PBEsol": 3.46, "LDA": 3.51, "RPBE": 3.24}], "agreement": {"margin": 0.05, "all methods": {"on_each_member's_sign": {"agree": 2, "disagree": 0}, "on_each_pair's_order": {"agree": 1, "disagree": 0}}, "PBEsol against r²SCAN+rVV10": {"on_each_member's_sign": {"agree": 2, "disagree": 0}, "on_each_pair's_order": {"agree": 1, "disagree": 0}, "mean_difference": -0.005, "mean_absolute_difference_as_percent_of_the_mean_size": 1.5, "mean_absolute_difference_in_changes_between_members_as_percent_of_their_mean_size": 8.7}, "LDA against r²SCAN+rVV10": {"on_each_member's_sign": {"agree": 2, "disagree": 0}, "on_each_pair's_order": {"agree": 1, "disagree": 0}, "mean_difference": 0.075, "mean_absolute_difference_as_percent_of_the_mean_size": 2.5, "mean_absolute_difference_in_changes_between_members_as_percent_of_their_mean_size": 14.4}, "RPBE against r²SCAN+rVV10": {"on_each_member's_sign": {"agree": 2, "disagree": 0}, "on_each_pair's_order": {"agree": 1, "disagree": 0}, "mean_difference": -0.295, "mean_absolute_difference_as_percent_of_the_mean_size": 9.9, "mean_absolute_difference_in_changes_between_members_as_percent_of_their_mean_size": 4.8}}}]}